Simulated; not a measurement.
{"material": "Pm-3m KZnF₃(100) on Cmc2₁ Rb₂Se₃(010)", "family": "junctions of semiconductors and insulators", "design": {"substrate": "Rb2Se3", "film": "KZnF3", "fit": 1}, "method": "One abrupt interface between two stoichiometric slabs in vacuum, at 0 K, with the film strained to the substrate. Indices are on the axes of each space group's standard setting. Each crystal was relaxed beforehand in r²SCAN+rVV10 in VASP. The learned potential PET-MAD ranked its faces and endings, and with D3 chose the arrangement, and but for magnetic metals and some other magnets set the film's thinning and inner displacements and each slab's far face, which DFT holds as they are. r²SCAN+rVV10 in our DFT code (PAW, 480 eV, dipole correction) relaxed up to 6 Å on each side of the interface, and the same atoms of each slab alone, for up to three pairs of endings. The values are those of the pair with the highest work of separation less the cost of its two cuts, which is the potential's less what the bare slabs gain in DFT. Band edges are those of the unstrained bulk crystals in HSE06, plus any spin–orbit shift from r²SCAN in VASP, lined up by the atoms' potentials in each slab's middle, and followed to the interface along any field there.", "check_against_measurements": {"summary": "The valence offsets were compared with published measurements on 103 pairs, whatever face was measured, and the conduction offsets on 40, many of them derived from measured gaps. They were 0.91 and 0.93 eV off (root mean square). Half of the valence offsets were within 0.38 eV, but 19 missed by over 1 eV, and the worst by 3.9 eV. Sorted afterwards, those with a face that is said to be made neutral by a partly filled plane, or with a warning of a field, did no better than predicting no change, and those with a gap of over 6 eV were about 1.2 eV off. The work and the dipole are unchecked. About a fifth of the library was added after this comparison: most of its magnets, ordered alloys and semimetals, every crystal of over 24 atoms, and those with Pr, Nd or a noble gas.", "properties": {"valence offset": {"bar": "missed, with a mean error in a change of 0.92 eV, against a bar of 0.35 and 1.76 for predicting no change", "least_change_taken_as_resolved": "0.95 eV"}, "conduction offset": {"bar": "missed, with a mean error in a change of 0.70 eV, against a bar of 0.35 and 1.42 for predicting no change", "least_change_taken_as_resolved": "0.95 eV"}}}, "warnings": ["Nothing tests how far the two crystals would react in time, or whether this interface could be grown. Other faces, endings or oxygen contents can give very different values."], "caution": "Some of these results are doubtful; see the notes after them.", "substrate": {"formula": "Rb2Se3", "space_group": "Cmc2_1", "lattice_lengths_A": [7.808, 10.818, 7.88], "face": "(010)", "cells_in_the_ending": 1, "outer_planes_before_relaxing": "Rb₂, Se₂ at 0.9 Å, Se at 1.5 Å, Se at 2.3 Å", "on_the_relaxed_bare_face": "each element's outermost atom lies at a depth of 0.0 Å for Rb and 0.7 Å for Se", "hse06_gap_eV": 1.54, "r2scan_rvv10_gap_without_spin_orbit_coupling_eV": 0.94, "spin_orbit_coupling_included": true, "bare_ionisation_energy_eV": 3.6, "bare_electron_affinity_eV": 2.06}, "film": {"formula": "KZnF3", "space_group": "Pm-3m", "lattice_lengths_A": [4.034, 4.034, 4.034], "face": "(100)", "cells_in_the_ending": 1, "outer_planes_before_relaxing": "ZnF₂, KF at 2.0 Å", "on_the_relaxed_bare_face": "each element's outermost atom lies at a depth of 0.0 Å for F, 0.1 Å for Zn and 2.0 Å for K", "note": "The lattice lengths are the unstrained crystal's, and the bare levels the strained film's.", "hse06_gap_eV": 6.38, "r2scan_rvv10_gap_without_spin_orbit_coupling_eV": 4.61, "spin_orbit_coupling_included": true, "bare_ionisation_energy_eV": 8.14, "bare_electron_affinity_eV": 1.76}, "fit": "4 cells of KZnF₃(100) on 1 of Rb₂Se₃(010), with [001] along [100], in 61.5 Å² and 150 atoms; the film is strained by −2.3% and −3.2% in the plane and +2.5% along its normal", "values": {"valence_offset_eV": -2.66, "conduction_offset_eV": 2.18, "work_of_separation_J_per_m2": 0.73, "shortest_distance_across_A": 2.56, "interface_dipole_eV": 1.88, "alignment": "straddling (type I), with the lower conduction edge in Rb₂Se₃ and the higher valence edge in Rb₂Se₃"}, "standard_errors": {}, "definitions": {"valence_offset_eV": "The film's valence edge less the substrate's.", "conduction_offset_eV": "The film's conduction edge less the substrate's.", "work_of_separation_J_per_m2": "The energy to part the interface into two relaxed slabs, with the film still strained.", "shortest_distance_across_A": "The shortest distance between an atom of the substrate and one of the film.", "interface_dipole_eV": "How far joining raises the film's levels against the substrate's, from where a common vacuum level puts them."}, "search": ["the learned potential PET-MAD, with D3's dispersion, relaxed 32 placings of 2 pairs of endings, and has a work of separation of 0.74 J/m² for this one", "Rb₂Se₃ ends, before relaxing and in one cell of its face, in Rb₂, Se₂ at 0.9 Å, Se at 1.5 Å, Se at 2.3 Å", "KZnF₃ ends, before relaxing and in one cell of its face, in ZnF₂, KF at 2.0 Å"], "other_endings": ["in the same DFT with KZnF₃ ending in KF, ZnF₂ at 2.0 Å, which ranks 0.43 J/m² behind: valence offset −3.25 eV, conduction offset +1.58 eV, dipole +0.15 eV and work of separation 0.30 J/m², with a bare ionisation energy of 7.01 eV for KZnF₃ and F–Rb nearest across (its joined cell's furthest atom, of K, moved 0.30 Å; less sure, for a field in a slab)"], "bonding": "shortest distance across 2.56 Å (Zn–Se, the film's atom first); contacts within 1.17 times their covalent radii and 0.7 Å of both atoms' shortest: Zn–Se 3.3 per nm² at 2.56 Å, F–Rb 9.8 per nm² at 2.71–2.87 Å, Zn–Rb 3.3 per nm² at 3.39 Å", "structure": {"cell_A": [[7.808, 0.0, 0.0], [0.0, 7.88, 0.0], [0.0, 0.0, 60.48]], "symbols": "Rb Rb Se Se Se Se Se Se Rb Rb Rb Rb Se Se Se Se Se Se Rb Rb Rb Rb Se Se Se Se Se Se Rb Rb Rb Rb Se Se Se Se Se Se Rb Rb Rb Rb Se Se Se Se Se Se Rb Rb K F Zn F F K F Zn F F K F Zn F F K F Zn F F K F Zn F F K F Zn F F K F Zn F F K F Zn F F K F Zn F F K F Zn F F K F Zn F F K F Zn F F K F Zn F F K F Zn F F K F Zn F F K F Zn F F K F Zn F F K F Zn F F K F Zn F F K F Zn F F", "substrate_atoms": 50, "positions_from_the_learned_potential_A": [[3.9, 7.72, 7.33], [7.8, 2.42, 7.42], [5.92, 5.15, 8.07], [1.89, 5.15, 8.07], [0.0, 6.53, 8.54], [3.9, 2.62, 9.41], [5.79, 1.23, 9.92], [2.01, 1.23, 9.91], [3.9, 6.13, 10.7], [7.8, 3.98, 10.9], [0.0, 0.0, 12.57], [3.9, 2.22, 12.79], [2.03, 5.16, 13.5], [5.77, 5.16, 13.5], [3.9, 6.56, 14.03], [0.0, 2.62, 14.84], [1.87, 1.22, 15.37], [5.94, 1.22, 15.37], [0.0, 6.16, 16.08], [3.9, 3.94, 16.3], [3.9, 0.0, 17.98], [0.0, 2.22, 18.2], [5.94, 5.16, 18.91], [1.87, 5.16, 18.91], [0.0, 6.56, 19.43], [3.9, 2.62, 20.25], [5.77, 1.22, 20.78], [2.03, 1.22, 20.78], [3.9, 6.16, 21.49], [0.0, 3.94, 21.71], [0.0, 0.0, 23.39], [3.9, 2.22, 23.61], [2.03, 5.16, 24.31], [5.77, 5.16, 24.31], [3.9, 6.56, 24.84], [0.0, 2.62, 25.66], [1.87, 1.22, 26.19], [5.94, 1.22, 26.19], [0.0, 6.16, 26.9], [3.9, 3.94, 27.11], [3.9, 0.04, 28.84], [0.0, 2.18, 29.04], [5.92, 5.18, 29.68], [1.89, 5.18, 29.68], [0.0, 6.52, 30.24], [3.9, 2.58, 31.24], [5.78, 1.2, 31.73], [2.02, 1.2, 31.72], [3.9, 6.32, 32.3], [7.8, 3.81, 32.35], [0.0, 7.15, 53.01], [1.95, 5.18, 53.15], [1.95, 5.18, 51.11], [1.96, 7.15, 51.07], [0.0, 5.17, 51.07], [0.0, 7.14, 49.01], [1.96, 5.18, 49.03], [1.96, 5.18, 46.97], [1.96, 7.15, 46.97], [0.01, 5.18, 46.97], [0.01, 7.15, 44.9], [1.96, 5.18, 44.9], [1.96, 5.18, 42.84], [1.96, 7.15, 42.84], [0.01, 5.18, 42.84], [0.01, 7.15, 40.77], [1.96, 5.18, 40.77], [1.95, 5.18, 38.76], [1.81, 7.16, 38.69], [0.0, 5.02, 38.73], [0.0, 7.25, 36.6], [1.92, 5.18, 36.72], [1.95, 5.18, 34.8], [2.18, 7.07, 34.45], [0.0, 5.42, 34.51], [3.91, 7.15, 53.01], [5.86, 5.18, 53.15], [5.86, 5.18, 51.11], [5.86, 7.15, 51.07], [3.91, 5.17, 51.07], [3.91, 7.14, 49.01], [5.86, 5.18, 49.03], [5.86, 5.18, 46.97], [5.86, 7.15, 46.97], [3.91, 5.18, 46.97], [3.91, 7.15, 44.9], [5.86, 5.18, 44.9], [5.86, 5.18, 42.84], [5.86, 7.15, 42.84], [3.91, 5.18, 42.84], [3.91, 7.15, 40.77], [5.86, 5.18, 40.77], [5.86, 5.18, 38.76], [6.0, 7.16, 38.69], [3.91, 5.33, 38.69], [3.91, 7.23, 36.61], [5.89, 5.18, 36.72], [5.86, 5.19, 34.8], [5.62, 7.07, 34.45], [3.91, 4.95, 34.62], [0.0, 3.21, 53.01], [1.95, 1.24, 53.15], [1.95, 1.24, 51.11], [1.96, 3.21, 51.07], [0.0, 1.23, 51.07], [0.0, 3.2, 49.01], [1.96, 1.24, 49.03], [1.96, 1.24, 46.97], [1.96, 3.21, 46.97], [0.01, 1.24, 46.97], [0.01, 3.21, 44.9], [1.96, 1.24, 44.9], [1.96, 1.24, 42.84], [1.96, 3.21, 42.84], [0.01, 1.24, 42.84], [0.01, 3.21, 40.77], [1.96, 1.24, 40.77], [1.95, 1.24, 38.66], [2.1, 3.2, 38.69], [0.0, 1.38, 38.68], [0.01, 3.12, 36.63], [1.94, 1.24, 36.55], [1.97, 1.24, 34.3], [1.74, 3.29, 34.47], [7.81, 1.1, 34.51], [3.91, 3.21, 53.01], [5.86, 1.24, 53.15], [5.86, 1.24, 51.11], [5.86, 3.21, 51.07], [3.91, 1.23, 51.07], [3.91, 3.2, 49.01], [5.86, 1.24, 49.03], [5.86, 1.24, 46.97], [5.86, 3.21, 46.97], [3.91, 1.24, 46.97], [3.91, 3.21, 44.9], [5.86, 1.24, 44.9], [5.86, 1.24, 42.84], [5.86, 3.21, 42.84], [3.91, 1.24, 42.84], [3.91, 3.21, 40.77], [5.86, 1.24, 40.77], [5.86, 1.24, 38.66], [5.72, 3.2, 38.69], [3.91, 1.1, 38.67], [3.91, 3.12, 36.63], [5.87, 1.24, 36.54], [5.84, 1.24, 34.3], [6.07, 3.29, 34.47], [3.9, 1.39, 34.62]], "relaxed_positions_A": [[3.9, 7.72, 7.33], [7.8, 2.42, 7.42], [5.92, 5.15, 8.07], [1.89, 5.15, 8.07], [0.0, 6.53, 8.54], [3.9, 2.62, 9.41], [5.79, 1.23, 9.92], [2.01, 1.23, 9.91], [3.9, 6.13, 10.7], [7.8, 3.98, 10.9], [0.0, 0.0, 12.57], [3.9, 2.22, 12.79], [2.03, 5.16, 13.5], [5.77, 5.16, 13.5], [3.9, 6.56, 14.03], [0.0, 2.62, 14.84], [1.87, 1.22, 15.37], [5.94, 1.22, 15.37], [0.0, 6.16, 16.08], [3.9, 3.94, 16.3], [3.9, 0.0, 17.98], [0.0, 2.22, 18.2], [5.94, 5.16, 18.91], [1.87, 5.16, 18.91], [0.0, 6.56, 19.43], [3.9, 2.62, 20.25], [5.77, 1.22, 20.78], [2.03, 1.22, 20.78], [3.9, 6.16, 21.49], [0.0, 3.94, 21.71], [0.0, 0.0, 23.39], [3.9, 2.22, 23.61], [2.03, 5.16, 24.31], [5.77, 5.16, 24.31], [3.9, 6.56, 24.84], [0.0, 2.62, 25.66], [1.87, 1.22, 26.19], [5.94, 1.22, 26.19], [0.0, 6.16, 26.9], [3.9, 3.94, 27.11], [3.9, 0.04, 28.82], [0.0, 2.19, 29.02], [5.92, 5.17, 29.68], [1.89, 5.17, 29.68], [0.0, 6.52, 30.24], [3.9, 2.6, 31.23], [5.78, 1.21, 31.7], [2.03, 1.21, 31.7], [3.9, 6.34, 32.28], [7.81, 3.81, 32.34], [0.0, 7.15, 53.02], [1.95, 5.18, 53.15], [1.95, 5.18, 51.11], [1.95, 7.15, 51.07], [0.0, 5.17, 51.07], [0.0, 7.14, 49.01], [1.95, 5.18, 49.03], [1.96, 5.18, 46.97], [1.96, 7.15, 46.97], [0.0, 5.18, 46.97], [0.0, 7.15, 44.9], [1.96, 5.18, 44.9], [1.96, 5.18, 42.84], [1.96, 7.15, 42.84], [0.0, 5.18, 42.84], [0.0, 7.15, 40.77], [1.96, 5.18, 40.77], [1.95, 5.18, 38.75], [1.79, 7.16, 38.7], [0.0, 4.99, 38.73], [0.0, 7.26, 36.59], [1.92, 5.18, 36.72], [1.95, 5.18, 34.79], [2.17, 7.07, 34.46], [0.0, 5.4, 34.53], [3.9, 7.15, 53.02], [5.85, 5.18, 53.15], [5.86, 5.18, 51.11], [5.86, 7.15, 51.07], [3.9, 5.17, 51.07], [3.91, 7.14, 49.01], [5.86, 5.18, 49.03], [5.86, 5.18, 46.97], [5.86, 7.15, 46.97], [3.91, 5.18, 46.97], [3.91, 7.15, 44.9], [5.86, 5.18, 44.9], [5.86, 5.18, 42.84], [5.86, 7.15, 42.84], [3.91, 5.18, 42.84], [3.91, 7.15, 40.77], [5.86, 5.18, 40.77], [5.86, 5.18, 38.75], [6.03, 7.15, 38.7], [3.91, 5.36, 38.7], [3.91, 7.24, 36.6], [5.89, 5.19, 36.72], [5.86, 5.18, 34.79], [5.64, 7.07, 34.46], [3.9, 4.97, 34.62], [0.0, 3.21, 53.02], [1.95, 1.24, 53.15], [1.95, 1.24, 51.11], [1.95, 3.21, 51.07], [0.0, 1.23, 51.07], [0.0, 3.2, 49.01], [1.95, 1.24, 49.03], [1.96, 1.24, 46.97], [1.96, 3.21, 46.97], [0.0, 1.24, 46.97], [0.0, 3.21, 44.9], [1.96, 1.24, 44.9], [1.96, 1.24, 42.84], [1.96, 3.21, 42.84], [0.0, 1.24, 42.84], [0.0, 3.21, 40.77], [1.96, 1.24, 40.77], [1.95, 1.24, 38.66], [2.12, 3.2, 38.7], [0.0, 1.4, 38.7], [0.0, 3.11, 36.61], [1.94, 1.24, 36.58], [1.97, 1.24, 34.26], [1.74, 3.28, 34.48], [7.81, 1.11, 34.53], [3.9, 3.21, 53.02], [5.85, 1.24, 53.15], [5.86, 1.24, 51.11], [5.86, 3.21, 51.07], [3.9, 1.23, 51.07], [3.91, 3.2, 49.01], [5.86, 1.24, 49.03], [5.86, 1.24, 46.97], [5.86, 3.21, 46.97], [3.91, 1.24, 46.97], [3.91, 3.21, 44.9], [5.86, 1.24, 44.9], [5.86, 1.24, 42.84], [5.86, 3.21, 42.84], [3.91, 1.24, 42.84], [3.91, 3.21, 40.77], [5.86, 1.24, 40.77], [5.86, 1.24, 38.66], [5.69, 3.2, 38.7], [3.91, 1.07, 38.69], [3.91, 3.11, 36.61], [5.87, 1.23, 36.58], [5.84, 1.24, 34.26], [6.07, 3.28, 34.48], [3.9, 1.37, 34.63]], "largest_force_eV_per_A": 0.03}, "notes_on_the_results": {"warnings": ["The slab of KZnF₃ carries a field, by which its levels are put 0.16 eV higher at the interface than in its middle. The values are less sure for that."]}, "run_times": ["structure search with the learned potential PET-MAD and D3 (150 atoms): 368 s on 16 vCPUs (AMD EPYC).", "r²SCAN+rVV10 potentials and edges of a bulk crystal in our DFT code, 2 runs (5 to 10 atoms): 6 to 10 s each on 16 vCPUs (AMD EPYC).", "HSE06 band edges of a bulk crystal in our DFT code, 2 runs (5 to 10 atoms): 7 to 28 s each on 16 vCPUs (AMD EPYC).", "r²SCAN+rVV10 relaxation of a slab in our DFT code, 5 runs (50 to 150 atoms): 47 to 501 s each on 16 vCPUs (Intel Xeon).", "r²SCAN+rVV10 single point of a slab in our DFT code, 5 runs (50 to 150 atoms): 48 to 511 s each on 16 vCPUs (AMD EPYC, Intel Xeon)."]}